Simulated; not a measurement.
{"formula": "RaSrInSbO6", "space_group": "F-43m", "property": "Bader charges", "method": {"name": "r²SCAN, with Bader's analysis of the density", "program": "our DFT code", "known_error": "In our tests on over 100 crystals, our DFT code's and VASP's mean charges of an element differed by 0.01 e in the median, and by about 0.3 e at most, in perchlorates, where our DFT code's match a calculation with all the electrons."}, "notes": ["A Bader charge is not an oxidation state: in a salt it's usually smaller, and in an alloy it also counts how the atoms share the space.", "Our own script averages the atoms' charges, and gives any maximum of the density on a bond between two like atoms of a non-metal or metalloid to those atoms.", "The values leave out spin–orbit coupling.", "The remaining notes are on the crystal's structure and ground state.", "Nearly all the compounds of Ra from which the hull is built are copies of like elements' compounds, so a missing competing phase is likelier than usual.", "The gap of an oxide of Zn, Cd, In or tetravalent Sn in r²SCAN is often half the real one."], "structure": {"cell": {"a": 8.275}, "sites": [["Ra", "4a", 0, 0, 0], ["Sr", "4b", 0.5, 0.5, 0.5], ["In", "4c", 0.25, 0.25, 0.25], ["Sb", "4d", 0.75, 0.75, 0.75], ["O", "24g", 0.5098, 0.25, 0.25]], "relaxed_in": "r²SCAN", "starting_structure": "a guess, made by putting other elements into another crystal's structure, with its cell estimated from like compounds, by learned potentials and a fit to DFT's volumes"}, "values": {"mean_charges_e": {"Ra": 1.61, "Sr": 1.66, "In": 2.03, "Sb": 3.07, "O": -1.39}, "mean_basin_volumes_Å3": {"Ra": 23.6, "Sr": 17.5, "In": 10.9, "Sb": 8.6, "O": 13.5}}, "ground_state": {"method": "r²SCAN", "program": "our DFT code", "energy_above_hull_meV_per_atom": 32, "magnetic_order": "none"}, "run_times": {"this_property": ["Our DFT code, r²SCAN single point with Bader charges (10 atoms, 7×7×7 k-mesh): 17 s on 4 vCPUs (Intel Xeon)."]}}